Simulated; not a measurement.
{"formula": "LiAtO3", "space_group": "P6_3", "property": "orbital make-up of the electronic states", "method": {"name": "r²SCAN, with Löwdin's projections of the states", "program": "our DFT code", "known_error": "In our tests on 61 crystals, our DFT code and VASP agreed within 0.05 eV on a centre and 1 point on a share nine times in ten, but another choice of orbitals often changes a share by 10 to 60% of itself, and typically moves a centre by 0.1 eV, or by 0.3 for an early metal's d and 0.7 for a metal's p."}, "notes": ["Our DFT code projects the states on free atoms' orbitals, made orthogonal by Löwdin's method, and our own script averages over energy, so counts and shares are approximate.", "A shell's centre is the mean energy of the middle 80% of its filled states, over all its element's atoms, and its marks are the means around their 10% and 90% points. Its count includes its share of the bonds, so a formally empty shell has one too.", "What a shell has below the lowest energy that is counted, as in the 2s bands of N, O and F, is left out, so its count can be short.", "Energies are from the valence-band top, and states are counted down to −12 eV. A shell may have gaps between its marks, so its centre is a mean and needn't be a level. Weight in a distant band can pull a mark far out, and the centre too.", "The shares of the highest filled and the lowest empty state are means over any states that are degenerate with them. Those within 0.3 eV can differ, since a flatter band nearby can outweigh that state.", "The rest of the states lies in shells that aren't named, such as most elements' outer s, or in no orbital, as between the atoms. Most metals' empty p shells aren't projected on, so their neighbours' counts and shares take in part of that weight.", "These states are calculated without spin–orbit coupling, which would split At 6p.", "The remaining notes are on the crystal's structure and ground state.", "Nearly all the compounds of At from which the hull is built are copies of like elements' compounds, so a missing competing phase is likelier than usual.", "Spin–orbit coupling, left out unless a result names it, is strong in At. In our r²SCAN tests it raised four astatides' formation energies by 0.2 eV per At atom, lowered KAtF₄'s by as much, and narrowed the astatides' gaps by up to 0.9 eV.", "The gap in r²SCAN is typically 20 to 30% too narrow, by our tests.", "With spin–orbit coupling a gap in r²SCAN is usually too narrow, so it needn't be nearer the real one than the gap without."], "caution": "The crystal's structure or ground state is in some doubt; see the notes after the results.", "structure": {"cell": {"a": 5.426, "c": 4.94}, "sites": [["Li", "2a", 0, 0, 0], ["At", "2b", "1/3", "2/3", 0.0336], ["O", "6c", 0.0535, 0.3354, 0.2418]], "relaxed_in": "r²SCAN", "starting_structure": "a guess, made by putting other elements into another crystal's structure, with its cell estimated from like compounds, by learned potentials and a fit to DFT's volumes"}, "values": {"filled_shells": {"At 6p": {"electrons_per_atom": 2.0, "centre_eV": -4.95, "lower_mark_eV": -6.0, "upper_mark_eV": -2.9}, "O 2p": {"electrons_per_atom": 5.0, "centre_eV": -2.16, "lower_mark_eV": -5.1, "upper_mark_eV": -0.6}}, "shares_within_0.3_eV_of_the_valence_band_top_percent": {"O 2p": 85, "At 6p": 4, "the rest": 11}, "shares_within_0.3_eV_of_the_conduction_band_bottom_percent": {"At 6p": 59, "O 2p": 24, "the rest": 16}, "shares_of_the_highest_filled_state_percent": {"O 2p": 78, "At 6p": 9, "the rest": 13}, "shares_of_the_lowest_empty_state_percent": {"At 6p": 57, "O 2p": 24, "the rest": 19}}, "ground_state": {"method": "r²SCAN", "program": "our DFT code", "energy_above_hull_meV_per_atom": 26, "magnetic_order": "none"}, "notes_on_the_results": {"notes": ["The remaining notes are on the crystal's structure and ground state.", "The crystal lies 26 meV per atom above another structure of this formula, one built by analogy with a form of NaIO₃, in space group Pnma."]}, "run_times": {"this_property": ["Our DFT code, r²SCAN single point with density of states (10 atoms, 180 k-points, 1,584-point k-mesh for the density of states): 17 s on 16 vCPUs (Intel Xeon)."]}}